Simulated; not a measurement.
{"title": "Ag dissolved in NbB₂", "series": ["Ag in conducting borides, oxides and phosphides, between the sites", "Ag in conducting borides, oxides and phosphides, on a metal's site", "Ag in conducting borides, oxides and phosphides, on a non-metal's site", "Guests in NbB₂, between the sites", "Guests in NbB₂, on the B site", "Guests in NbB₂, on the Nb site"], "method": "Plane-wave PAW DFT in our DFT code, in a neutral periodic cell of the ideal crystal, of fixed size, at 0 K, with no zero-point energy or spin–orbit coupling. The learned potential PET-OMat-S 1.0 proposed starting structures, and gives none of the values. r²SCAN relaxed them with quicker settings: a 2×2×2 k-mesh, a smearing of 0.2 eV, coarser grids, larger cores for a host's late metals, and plane waves that fade out around 390 eV. r²SCAN's energies are single points at those structures, on a 6×6×5 mesh (interpolated from a coarser one) with that cutoff at 450 eV and a search for lower electronic and magnetic states, and are extrapolated from a smearing of 0.1 eV to none. PBEsol, RPBE and optB86b-vdW gave single points on the coarse mesh, with spin only where r²SCAN has moments and with those structures stretched to each one's own lattice, and take r²SCAN's correction for the mesh.", "definitions": "A solution energy is that of putting one guest atom in the crystal, and is positive where that costs energy. The guest comes from face-centred cubic Ag. A removed host atom joins its own pure element (body-centred cubic Nb; α-rhombohedral B), so energies for different sites aren't for one equilibrium. A relaxation volume is by how much the defect would swell the crystal at a fixed shape (which the bulk modulus also assumes), from the cell's pressure. The strain energy is roughly what that swelling would take off the solution energy, and hasn't been taken off.", "known_errors": "These solution energies haven't been checked against measurements. In tests, a final mesh 1.6 times as dense moved 9 solution energies by 0.03 eV on average (0.9% of their size, and 0.06 eV at most). Cells of twice the size moved 15 solution energies by 0.05 eV on average (1.4% of their size, and 0.19 eV at most). VASP in our DFT code's place moved 9 solution energies by 0.01 eV on average (0.3% of their size, and 0.03 eV at most).", "host": {"name": "NbB₂", "structure": "AlB₂ type", "space_group": "P6/mmm (191)", "r²SCAN lattice constants, Å": [3.102, 3.102, 3.324], "r²SCAN bulk modulus, GPa": 297, "supercell": "192 sites, at least 12.41 Å from their images", "formation energy, eV per atom": {"r²SCAN": -0.75, "PBEsol": -0.79, "RPBE": -0.71, "optB86b-vdW": -0.74}, "r²SCAN mean Bader charges, e": {"Nb": 1.42, "B": -0.71}}, "sites": {"on the Nb site": {"solution energy, eV": {"against pure Nb": {"r²SCAN": 4.44, "PBEsol": 4.45, "RPBE": 4.31, "optB86b-vdW": 4.28}}, "agreement": "r²SCAN, PBEsol, RPBE and optB86b-vdW put it from 4.28 to 4.45 eV, a spread of 4% of r²SCAN's value.", "in r²SCAN": {"guest's nearest atoms' distances, Å": {"B": [2.46, 2.46, 2.46, 2.46, 2.47, 2.47, 2.48, 2.48, 2.5, 2.5, 2.5, 2.5], "Nb": [3.07, 3.08, 3.09, 3.12, 3.13, 3.14]}, "guest's Bader charge, e": 0.37, "guest's Bader volume, Å³": 12.5, "guest's moment, μB": 0.0, "relaxation volume, Å³": 2.8, "those distances in the perfect crystal, Å": {"B": [2.44, 2.44, 2.44, 2.44, 2.44, 2.44, 2.44, 2.44, 2.44, 2.44, 2.44, 2.44], "Nb": [3.1, 3.1, 3.1, 3.1, 3.1, 3.1]}, "guest's distance from the site, Å": 0.04, "largest move of a host atom, Å": 0.06, "strain energy of the fixed cell, eV": 0.0, "atoms around the guest (x y z from it, Å)": "B -1.52 0.89 -1.71; B -1.52 0.89 1.71; B -1.52 -0.90 -1.71; B -1.52 -0.90 1.71; B 0.04 1.79 -1.70; B 0.04 1.79 1.70; B 0.04 -1.80 1.70; B 0.04 -1.80 -1.70; B 1.59 0.89 1.70; B 1.59 0.89 -1.70; B 1.59 -0.90 1.70; B 1.59 -0.90 -1.70; Nb -3.07 0.00 0.00; Nb -1.52 2.68 0.00; Nb -1.52 -2.69 0.00; Nb 1.59 2.68 0.00; Nb 1.59 -2.69 0.00; Nb 3.14 0.00 0.00; Nb 0.04 -0.01 3.38; Nb 0.04 -0.01 -3.38"}}, "on the B site": {"solution energy, eV": {"against pure B": {"r²SCAN": 4.82, "PBEsol": 4.74, "RPBE": 4.83, "optB86b-vdW": 4.73}}, "agreement": "r²SCAN, PBEsol, RPBE and optB86b-vdW put it from 4.73 to 4.83 eV, a spread of 2% of r²SCAN's value.", "in r²SCAN": {"guest's nearest atoms' distances, Å": {"B": [2.04, 2.04, 2.04], "Nb": [2.62, 2.62, 2.62, 2.62, 2.62, 2.62]}, "guest's Bader charge, e": -0.93, "guest's Bader volume, Å³": 14.6, "guest's moment, μB": 0.0, "relaxation volume, Å³": 15.4, "those distances in the perfect crystal, Å": {"B": [1.79, 1.79, 1.79]}, "guest's distance from the site, Å": 0.0, "largest move of a host atom, Å": 0.25, "strain energy of the fixed cell, eV": 0.12, "atoms around the guest (x y z from it, Å)": "B -1.77 1.02 0.00; B 1.77 1.02 0.00; B 0.00 -2.04 0.00; Nb -1.65 -0.96 1.79; Nb 1.65 -0.96 1.79; Nb 0.00 1.91 1.79; Nb 0.00 1.91 -1.79; Nb 1.65 -0.96 -1.79; Nb -1.65 -0.96 -1.79; B -1.57 2.72 0.00; B 1.57 2.72 0.00; B 3.14 0.00 0.00; B -3.14 0.00 0.00; B 1.57 -2.72 0.00; B -1.57 -2.72 0.00; B 0.00 0.00 3.31; B 0.00 0.00 -3.31"}}, "added, as an interstitial": {"solution energy, eV": {"r²SCAN": 9.47, "PBEsol": 9.43, "RPBE": 9.3, "optB86b-vdW": 9.25}, "agreement": "r²SCAN, PBEsol, RPBE and optB86b-vdW put it from 9.25 to 9.47 eV, a spread of 2% of r²SCAN's value.", "in r²SCAN": {"form": "The guest is on a site of B, 0.0 Å from its centre. Empty or shared site: B (1.8 Å from the guest). An atom of B (2.1 Å from the guest) lies off the sites, 1.56 Å from an atom of B. An atom of B (2.1 Å from the guest) lies off the sites, 1.56 Å from an atom of B.", "guest's nearest atoms' distances, Å": {"B": [2.04, 2.04, 2.12, 2.12], "Nb": [2.62, 2.62]}, "guest's moment, μB": 0.0, "relaxation volume, Å³": 25.2, "atoms around the guest (x y z from it, Å)": "B -1.76 1.03 0.00; B 1.76 1.03 0.00; B 0.00 -1.97 -0.78; B 0.00 -1.97 0.78; Nb 0.00 1.90 -1.80; Nb 0.00 1.90 1.80; Nb 1.66 -0.92 1.88; Nb -1.66 -0.92 1.88; Nb 1.66 -0.93 -1.88; Nb -1.66 -0.93 -1.88; B 1.44 -2.67 0.00; B -1.44 -2.67 0.00; B -3.12 0.00 0.00; B 3.12 0.00 0.00; B 1.57 2.72 0.00; B -1.57 2.72 0.00; B 0.00 0.00 -3.35; B 0.00 0.00 3.35", "strain energy of the fixed cell, eV": 0.33}}}, "notes_on_the_results": {"doubts": ["In r²SCAN this ideal crystal would gain by forming vacancies at any chemical potentials, so a real one probably differs from it, and nothing is given for an equilibrium."]}, "run_times": ["r²SCAN relaxation of the perfect supercell, in our DFT code (192 atoms): 84 s on 16 vCPUs (AMD EPYC).", "r²SCAN single points at the full cutoff, on the fine mesh with a search for lower electronic states, and on the coarse mesh, in our DFT code, 2 runs (192 atoms): 915 to 2,042 s each on 16 vCPUs (AMD EPYC, Intel Xeon Platinum 8488C).", "single points in PBEsol, RPBE, optB86b-vdW, in our DFT code, 3 runs (192 atoms): 191 to 368 s each on 8 vCPUs (AMD EPYC, Intel Xeon).", "relaxations of a reference crystal or molecule in each functional, in our DFT code, 8 runs (1 to 36 atoms): 4 to 37 s each on 8 vCPUs (AMD EPYC, Intel Xeon).", "a search for single sites' forms with the learned potential PET-OMat-S 1.0, which only proposes structures, 2 runs (192 atoms): 114 to 124 s each on 4 vCPUs (AMD EPYC).", "r²SCAN relaxations of one site, in our DFT code, 2 runs (192 atoms): 97 to 136 s each on 8 vCPUs (AMD EPYC).", "r²SCAN single points at the full cutoff, on the fine mesh with a search for lower electronic states, and on the coarse mesh, in our DFT code (192 atoms): 727 s on 32 vCPUs (Intel Xeon).", "a search for forms and paths with the learned potential PET-OMat-S 1.0, which only proposes structures (193 atoms): 2,943 s on 8 vCPUs (AMD EPYC).", "a stretch of the search for the lowest path, which is many r²SCAN relaxations and elastic bands, in our DFT code, 5 runs (193 atoms): 905 to 3,940 s each on 16 vCPUs (AMD EPYC, Intel Xeon).", "a search for forms and paths with the learned potential PET-MAD-S 1.6, which only proposes structures (193 atoms): 9,207 s on 8 vCPUs (AMD EPYC).", "a stretch of the search for the lowest path, which is many r²SCAN relaxations and elastic bands, in our DFT code (193 atoms): 1,016 s on one H100.", "r²SCAN single points at the full cutoff, on the fine mesh with a search for lower electronic states, and on the coarse mesh, in our DFT code, 5 runs (193 atoms): 35 to 48 s each on one H100.", "single points in PBEsol, RPBE, optB86b-vdW, in our DFT code (193 atoms): 45 s on one H100.", "single points in HSE06, in our DFT code (193 atoms): 66 s on one H100."]}